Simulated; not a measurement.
{"material": "amorphous Al₆₆Si₂₅Sc₉ oxide", "family": "silicate, aluminate and oxynitride glasses", "design": {"Al": 66, "Mg": 0, "Sr": 0, "La": 0, "Y": 0, "Sc": 9, "Ta": 0, "Ti": 0, "nitrogen": 0}, "nominal_atomic_percent": {"Al": 25.14, "Si": 9.52, "Sc": 3.43, "O": 61.91}, "method": "One small cell of this glass, which a learned potential quenched from the melt. r²SCAN in the DFT code relaxed the atoms without spin, in a cell whose volume the potential had set, and HSE06 was run on the result. A gap lies between a cell's highest filled and lowest empty levels at Γ, so tail and defect states count. The formation energy is from the elements' crystals and O₂ and N₂ molecules, with no correction. The quench is many orders of magnitude faster than any real melt's, and the glass has no hydrogen or pores, so a deposited film may be denser or lighter. This composition may crystallise or unmix when it is really melted.", "check_against_measurements": "None of these values has been checked against measurements.", "atoms_in_the_cell": {"Al": 20, "O": 49, "Sc": 2, "Si": 8}, "shows_crystalline_order": false, "formation_energy_ev_per_atom": -3.119, "r2scan_gap_ev": 4.753, "hse06_gap_ev": 5.858, "relaxation": {"converged": true, "steps": 7, "energy_change_ev": -0.076, "largest_force_left_ev_per_angstrom": 0.02}, "structure_from_the_learned_potential": {"cubic_cell_side_angstrom": 9.929, "positions_angstrom": {"Al": [[4.282, 4.66, 2.307], [9.48, 3.297, 7.827], [0.925, 1.844, 2.776], [1.704, 5.642, 6.759], [6.732, 5.373, 7.219], [1.818, 4.245, 4.096], [7.521, 2.995, 9.56], [3.924, 1.85, 3.279], [9.389, 7.851, 1.05], [5.138, 2.065, 0.45], [2.006, 7.838, 9.077], [4.251, 5.917, 5.056], [2.277, 0.812, 0.085], [5.076, 3.027, 7.439], [4.536, 7.058, 7.972], [9.473, 2.103, 5.122], [6.707, 5.748, 0.513], [7.335, 0.06, 1.263], [6.42, 3.65, 4.502], [1.451, 5.566, 1.307]], "O": [[7.688, 4.252, 0.901], [5.73, 3.144, 9.095], [9.3, 8.604, 5.299], [3.596, 3.907, 7.722], [5.054, 1.309, 7.229], [1.524, 9.523, 9.003], [8.024, 6.918, 0.445], [2.543, 5.122, 2.655], [8.696, 9.37, 0.292], [3.64, 8.394, 1.965], [7.99, 4.234, 8.068], [4.11, 0.542, 0.307], [1.061, 4.271, 7.788], [6.094, 6.213, 8.781], [2.391, 2.622, 3.605], [9.457, 2.708, 2.195], [1.722, 0.838, 1.677], [5.508, 2.101, 4.081], [6.359, 9.815, 5.468], [6.813, 1.618, 0.69], [6.168, 3.864, 6.281], [5.248, 5.676, 1.369], [2.142, 2.238, 9.103], [9.726, 1.85, 6.817], [9.391, 8.223, 7.91], [2.331, 4.737, 0.067], [7.681, 6.827, 6.751], [4.947, 4.667, 3.984], [1.049, 7.148, 0.495], [2.617, 6.815, 7.73], [7.082, 0.159, 2.964], [9.089, 2.257, 9.217], [4.079, 7.481, 4.374], [0.329, 3.577, 4.675], [7.752, 2.063, 4.813], [5.462, 8.574, 7.663], [9.84, 5.273, 2.066], [5.07, 6.101, 6.574], [6.081, 8.828, 0.621], [7.655, 4.353, 3.477], [7.427, 0.113, 7.918], [4.371, 2.866, 1.818], [3.862, 0.213, 3.76], [9.472, 8.41, 2.672], [0.279, 6.317, 6.145], [0.216, 0.768, 4.068], [1.769, 8.564, 3.999], [3.788, 7.91, 9.476], [2.643, 5.151, 5.362]], "Sc": [[7.382, 8.05, 8.714], [9.465, 0.384, 8.413]], "Si": [[6.027, 0.051, 7.053], [3.349, 8.643, 3.571], [9.162, 7.463, 6.464], [0.225, 9.014, 3.972], [4.476, 8.852, 0.684], [8.696, 4.135, 2.271], [2.37, 3.761, 8.736], [6.687, 0.922, 4.295]]}}, "structure_relaxed_by_dft": {"cubic_cell_side_angstrom": 9.929, "positions_angstrom": {"Al": [[4.281, 4.672, 2.298], [9.484, 3.296, 7.825], [0.915, 1.789, 2.734], [1.705, 5.621, 6.754], [6.731, 5.397, 7.212], [1.802, 4.228, 4.1], [7.529, 2.985, 9.566], [3.918, 1.863, 3.285], [9.376, 7.839, 1.058], [5.129, 2.047, 0.447], [1.99, 7.854, 9.051], [4.248, 5.932, 5.042], [2.29, 0.793, 0.081], [5.087, 3.034, 7.435], [4.532, 7.07, 7.958], [9.481, 2.103, 5.128], [6.704, 5.746, 0.507], [7.323, 0.037, 1.276], [6.421, 3.654, 4.497], [1.459, 5.6, 1.317]], "O": [[7.69, 4.248, 0.902], [5.736, 3.137, 9.098], [9.32, 8.593, 5.316], [3.62, 3.95, 7.713], [5.051, 1.318, 7.223], [1.537, 9.552, 8.947], [8.031, 6.9, 0.424], [2.544, 5.134, 2.667], [8.685, 9.359, 0.291], [3.628, 8.344, 1.969], [7.996, 4.231, 8.062], [4.105, 0.514, 0.351], [1.089, 4.25, 7.818], [6.089, 6.219, 8.777], [2.35, 2.61, 3.551], [9.474, 2.73, 2.228], [1.632, 0.749, 1.628], [5.504, 2.109, 4.094], [6.335, 9.804, 5.458], [6.808, 1.592, 0.675], [6.177, 3.88, 6.281], [5.247, 5.68, 1.361], [2.297, 2.282, 9.201], [9.724, 1.834, 6.831], [9.414, 8.216, 7.916], [2.373, 4.797, 0.074], [7.691, 6.848, 6.767], [4.944, 4.674, 3.977], [1.046, 7.173, 0.49], [2.603, 6.823, 7.71], [7.092, 0.178, 2.974], [9.109, 2.251, 9.223], [4.079, 7.507, 4.386], [0.328, 3.605, 4.762], [7.751, 2.06, 4.833], [5.458, 8.585, 7.661], [9.838, 5.295, 2.064], [5.074, 6.122, 6.56], [6.08, 8.797, 0.643], [7.654, 4.367, 3.479], [7.428, 0.118, 7.883], [4.37, 2.871, 1.816], [3.842, 0.219, 3.726], [9.43, 8.396, 2.683], [0.26, 6.287, 6.176], [0.206, 0.762, 4.059], [1.755, 8.535, 3.969], [3.779, 7.903, 9.472], [2.641, 5.158, 5.352]], "Sc": [[7.377, 8.053, 8.714], [9.449, 0.382, 8.379]], "Si": [[6.018, 0.049, 7.039], [3.333, 8.64, 3.561], [9.174, 7.457, 6.479], [0.21, 9.004, 3.97], [4.474, 8.821, 0.7], [8.697, 4.148, 2.274], [2.413, 3.792, 8.76], [6.685, 0.931, 4.303]]}}, "run_times": ["a learned potential's quench at 7 K/ps in LAMMPS, 4 melts to a run, 4 runs (399 atoms): 3,698 to 4,559 s each on 4 vCPUs (AMD EPYC).", "a learned potential's quench of 6 small cells in LAMMPS (79 atoms): 284 s on 4 vCPUs (AMD EPYC).", "r²SCAN relaxation, 6 runs (79 to 81 atoms): 20 to 31 s each on 16 vCPUs (AMD EPYC).", "r²SCAN single point, 6 runs (79 to 81 atoms): 6 to 9 s each on 16 vCPUs (AMD EPYC, Intel Xeon).", "HSE06 single point, 6 runs (79 to 81 atoms): 11 to 20 s each on 16 vCPUs (AMD EPYC)."]}